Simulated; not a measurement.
{"formula": "Ca3Pt2In2", "space_group": "Pbcm", "property": "Bader charges", "method": {"name": "r²SCAN, with Bader's analysis of the density", "program": "our DFT code", "known_error": "In our tests on over 100 crystals, our DFT code's and VASP's mean charges of an element differed by 0.01 e in the median, and by about 0.3 e at most, in perchlorates, where our DFT code's match a calculation with all the electrons."}, "notes": ["Sites are numbered by element in the order of the structure's list, and are given only where an element's atoms differ by 0.05 e or more.", "A Bader charge is not an oxidation state: in a salt it's usually smaller, and in an alloy it also counts how the atoms share the space.", "Our own script averages the atoms' charges, and gives any maximum of the density on a bond between two like atoms of a non-metal or metalloid to those atoms.", "Electrons between the atoms, as in an electride, count as an atom's unless the density has a maximum there.", "The values leave out spin–orbit coupling."], "values": {"mean_charges_e": {"Ca": 1.38, "Pt": -1.68, "In": -0.39}, "charges_of_unlike_sites_e": {"In1": -0.03, "In2": -0.76}, "mean_basin_volumes_Å3": {"Ca": 15.0, "Pt": 32.9, "In": 31.1}}, "structure": {"cell": {"a": 5.905, "b": 8.1, "c": 14.46}, "sites": [["Ca", "4d", 0.1128, 0.2428, 0.25], ["Ca", "8e", 0.3441, 0.6026, 0.0931], ["Pt", "8e", 0.141, 0.5402, 0.5953], ["In", "4c", 0.1455, 0.25, 0], ["In", "4d", 0.3853, 0.8993, 0.25]], "relaxed_in": "r²SCAN", "starting_structure": "a guess, made by putting other elements into another crystal's structure, and relaxing or resizing it with learned potentials"}, "ground_state": {"method": "r²SCAN", "program": "our DFT code", "energy_above_hull_meV_per_atom": 2, "magnetic_order": "none"}, "run_times": {"this_property": ["Our DFT code, r²SCAN single point with Bader charges (28 atoms, 140 k-points): 50 s on 16 vCPUs (Intel Xeon)."]}}